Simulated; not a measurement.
{"reaction": "GeH2Cl2 + AlH3 → GeH3Cl + AlH2Cl", "what": "Exchange of ligands in the gas: Cl on Ge changes places with H on the Al of AlH3.", "about": "One reaction of two uncharged molecules in the gas. The first is a precursor for atomic layer or chemical vapour deposition, a fragment of one or the product of its earlier exchanges, and the other a co-reactant, etchant, by-product or radical that it may meet. Such reactions run where doses overlap, and are only analogues of those on a surface. The reaction was listed by rule, so the same pair may react faster in another way, and its molecules may never have been made. Each is taken as a monomer, though some, such as BH3 and many of Al's, dimerise. Formulas show which atoms are joined, and no multiple bonds.", "method": {"program": "PySCF 2.15.1, in Gaussian basis sets with density fitting. Elements beyond Kr have scalar-relativistic core potentials, and lighter ones no relativity.", "search": "The learned potential OrbMol-v2 searched each molecule's shapes, conformers and spins. It sought the path from random guesses with the bonds half made, and by drawing the free molecules together, and followed each saddle down on both sides. Isomers of one complex are taken to interconvert freely.", "structures": "The lowest few forms of each molecule and the lowest path's saddles were relaxed in ωB97X-D3(BJ), in def2-TZVP with def2-SVP on C and H. So were that path's intermediates, and the reactants' complex and the deepest one where the potential binds them by over 34 kJ/mol, in one whole spin. That functional also gave the harmonic vibrations (by finite differences), the dipoles, the Mayer bond orders and the Hirshfeld charges, whose free atoms are spherical, spin-restricted Hartree–Fock ones.", "energies": "Single points on those structures in def2-TZVPD, with no counterpoise correction. ωB97M-V is the main method, and each molecule has the spin that is lowest in it. Open shells are unrestricted, and so is a singlet saddle, pair's complex or molecule with a partly filled d shell, where ωB97X-D3(BJ) finds that lower. Those states were tested for stability only in that functional, from which the others start. The d⁰ molecules of Cr, Ru and Os were tested too, unless a doubt says otherwise, but are taken as open shells only where all four functionals prefer that by 8 kJ/mol or more, since exact exchange favours it. Other singlet molecules are restricted and untested. r²SCAN has no exact exchange, and usually puts barriers too low. Spin–orbit coupling is left out, but for the levels of free O, OH and halogen atoms, which are from separate first-order PBE0 runs in our DFT code.", "CCSD(T)": "On restricted Hartree–Fock orbitals with a frozen core, in def2-TZVPP, plus MP2's change on going to def2-QZVPP. It isn't extrapolated to a complete basis. Transition metals' outer s and p shells, and the d shells of Ga to Br and In to I, are correlated in these valence bases with no counterpoise correction, which overbinds their saddles and complexes (by up to 26 kJ/mol, or 39%, in a few tests in MP2).", "thermal_terms": "Ideal gases at 1 bar, of rigid rotors with unscaled harmonic vibrations, each in one conformer. The entropy of modes under about 100 cm⁻¹ is damped by Grimme's formula. All the methods share these terms.", "rates": "Transition-state theory from the free reactants over each saddle, with Eckart's tunnelling. That is in series with their meeting, as hard spheres 5 Å across, and with the products' parting, by detailed balance with such a meeting (or for a single product, with its falling apart at kT/h). They're forward rates, in the limit of high pressure, with any complex in a steady state. An error of 10 kJ/mol changes one eightfold at 300 °C. The shared entropies' error can be tenfold too, and isn't in the spread."}, "known_errors": ["Against measurements on small molecules, ωB97M-V missed three of our five marks. Its reaction enthalpies are off by 7 kJ/mol on average (8%) in 27 cases with no transition metal, which passed, and by 20 (24%) in 14 with one, which missed. Its 16 rates of abstraction are off threefold on average, which passed. Its 12 other rates are off twentyfold, and their changes between like cases by 106%, which missed. The worst are its only two of transition metals: Ti(NMe2)4 with NH3 is ten million times too slow, for no known reason, and Fe(CO)4 with H2, which changes spin, 20,000 times too fast. Its 20 activation energies are off by 7 kJ/mol (42%), which missed. In that order CCSD(T), which lacks that Ti case, is off by 6%, 16%, elevenfold, eightfold and 21%. Four more cases have no calculated rate. Nearly all the rates are of silanes and germanes, and none is of Mo, W, Ru, Rh or Ir, nor of an exchange between centres, a silylation, an addition to an oxo or a transfer of O.", "In 47 random cases with a rate, most of them small, a separate search from other random starts gave one over ten times higher in 1 (2%), by 300,000 times, and over ten times lower in 2.", "DFT refines only the potential's lowest saddle for a stage, unless that fails. "], "molecules": {"GeH2Cl2": {"spin": "singlet", "reacting_bonds": ["Ge–Cl 2.14 Å, order 1.05"], "charges_e": ["Ge +0.38"], "dipole_D": 2.02, "symmetry_number": 2}, "AlH3": {"spin": "singlet", "reacting_bonds": ["Al–H 1.59 Å, order 0.95"], "charges_e": ["Al +0.49"], "dipole_D": 0.0, "symmetry_number": 6}, "GeH3Cl": {"spin": "singlet", "reacting_bonds": ["Ge–H 1.53 Å, order 0.95"], "charges_e": ["Ge +0.33"], "dipole_D": 2.04, "symmetry_number": 3}, "AlH2Cl": {"spin": "singlet", "reacting_bonds": ["Al–Cl 2.10 Å, order 1.18"], "charges_e": ["Al +0.52"], "dipole_D": 1.3, "symmetry_number": 2}}, "reaction_enthalpy_at_298_K_kJ_mol": {"ωB97M-V": -93.8, "PW6B95-D3(BJ)": -93.2, "PBE0-D3(BJ)": -92.6, "r²SCAN-D4": -96.3, "CCSD(T)": -96.5, "range": "3.9 kJ/mol, 4% of their mean size", "signs": "agree"}, "of_which_zero_point_kJ_mol": 5.0, "reaction_entropy_at_298_K_J_mol_K": 9.2, "ωB97M-V_reaction_free_energy_at_1_bar_kJ_mol": {"100 °C": -97.2, "200 °C": -98.1, "300 °C": -98.9, "400 °C": -99.8}, "paths": [{"whole_spin": "singlet", "tries": 192, "path": "The lowest found. A lower one may exist.", "stages": [{"saddle_between": "the reactants' complex and the products' complex, by descents in DFT", "imaginary_mode_cm-1": "238i", "enthalpy_over_the_free_reactants_at_298_K_kJ_mol": {"ωB97M-V": -11.0, "PW6B95-D3(BJ)": -21.0, "PBE0-D3(BJ)": -23.6, "r²SCAN-D4": -26.9, "CCSD(T)": -8.6, "range": "18.3 kJ/mol, 100% of their mean size", "signs": "agree"}, "of_which_zero_point_kJ_mol": 10.2, "entropy_at_298_K_J_mol_K": -143.7, "parting": ["Ge–Cl 2.50 Å, order 0.46", "Al–H 1.71 Å, order 0.42"], "forming": ["Ge–H 1.74 Å, order 0.48", "Al–Cl 2.23 Å, order 0.75"], "other_bonds_between_the_two": ["Ge–Al 2.97 Å, order 0.19"], "charge_on_the_first_reactants_atoms_e": 0.04, "structure_Å": "Cl 0.00 0.00 0.00; Ge 1.19 1.60 -1.51; H 2.42 2.51 -1.38; H 0.70 1.14 -2.87; Cl -0.29 3.04 -0.80; Al 1.82 -1.15 -0.58; H 1.51 -2.17 -1.75; H 2.33 0.30 -1.32; H 2.78 -1.38 0.65"}], "lowest_complexes_found": [{"what": "the products' complex", "enthalpy_over_the_free_reactants_at_298_K_kJ_mol": {"ωB97M-V": -141.9, "PW6B95-D3(BJ)": -143.1, "PBE0-D3(BJ)": -142.1, "r²SCAN-D4": -144.8, "range": "2.9 kJ/mol, 2% of their mean size", "signs": "agree"}, "entropy_at_298_K_J_mol_K": -128.5, "parting": ["Ge–Cl 3.43 Å, order 0.06", "Al–H 3.27 Å, order 0.00"], "forming": ["Ge–H 1.52 Å, order 0.95", "Al–Cl 2.14 Å, order 1.02"], "other_bonds_between_the_two": ["Cl–Al 2.45 Å, order 0.42"], "charge_on_the_first_reactants_atoms_e": 0.03}, {"what": "the reactants' complex", "enthalpy_over_the_free_reactants_at_298_K_kJ_mol": {"ωB97M-V": -41.5, "PW6B95-D3(BJ)": -45.2, "PBE0-D3(BJ)": -46.6, "r²SCAN-D4": -46.1, "range": "5.1 kJ/mol, 11% of their mean size", "signs": "agree"}, "entropy_at_298_K_J_mol_K": -131.1, "parting": ["Ge–Cl 2.20 Å, order 0.82", "Al–H 1.61 Å, order 0.82"], "forming": ["Ge–H 2.52 Å, order 0.12", "Al–Cl 2.46 Å, order 0.41"], "charge_on_the_first_reactants_atoms_e": 0.2}]}], "rates": {"°C": [100, 200, 300, 400], "log10_rate_constant_cm3_per_molecule_and_s": {"ωB97M-V": [-12.4, -12.6, -12.7, -12.7], "PW6B95-D3(BJ)": [-11.0, -11.5, -11.8, -11.9], "PBE0-D3(BJ)": [-10.7, -11.2, -11.5, -11.7], "r²SCAN-D4": [-10.3, -10.8, -11.2, -11.5], "CCSD(T)": [-12.8, -12.9, -12.9, -12.9], "range": [2.5, 2.1, 1.7, 1.4]}, "ωB97M-V_log10_chance_per_collision": [-3.1, -3.3, -3.4, -3.5], "ωB97M-V_limited_at_300_°C_by": "a saddle", "ωB97M-V_tunnelling_factor_at_the_highest_saddle": [1.0, 1.0, 1.0, 1.0]}, "doubts": ["Some of these results are doubtful; see the notes after them."], "notes_on_the_results": {"doubts": ["Its highest saddle lies below the free reactants in electronic energy, where transition-state theory overstates the rate. No barrier was sought on the way into the complex before it."]}, "run_times": ["search over shapes, conformers and spins, with the learned potential OrbMol-v2, 4 runs (4 to 5 atoms): 12 to 19 s each on 4 vCPUs (AMD EPYC, Intel Xeon).", "ωB97X-D3(BJ) relaxations and vibrations, and single points in four functionals, in PySCF, 4 runs (4 to 5 atoms): 15 to 138 s each on 4 vCPUs (AMD EPYC).", "search for a reaction's path, with the learned potential OrbMol-v2, 2 runs (9 atoms): 128 to 349 s each on 16 vCPUs (AMD EPYC).", "ωB97X-D3(BJ) saddle search and vibrations, and single points in four functionals, in PySCF (9 atoms): 663 s on 8 vCPUs (AMD EPYC).", "ωB97X-D3(BJ) relaxation of a complex, its vibrations, and single points in four functionals, in PySCF, 2 runs (9 atoms): 288 to 295 s each on 8 vCPUs (AMD EPYC).", "CCSD(T) in a triple-zeta basis, and MP2 in that and a quadruple-zeta one, in PySCF (9 atoms): 408 s on 8 vCPUs (AMD EPYC).", "CCSD(T) in a triple-zeta basis, and MP2 in that and a quadruple-zeta one, in PySCF, 4 runs (4 to 5 atoms): 7 to 111 s each on 4 vCPUs (AMD EPYC)."]}